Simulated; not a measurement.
{"formula": "KScP2Se7", "space_group": "C2", "property": "band gap", "method": {"name": "HSE06, without phonons or spin–orbit coupling, but for the values that name the coupling", "program": "dft", "known_error": "In our tests on 150 semiconductors to which it gave 1 to 4 eV, HSE06 missed the measured gap by 0.3 eV on average, and was up to about 1 eV too narrow in ionic ones."}, "caution": "The crystal's structure or ground state is in some doubt; see the notes after the results.", "values": {"band_gap_eV": 2.24, "gap_type": "direct", "valence_top_at": "Γ", "conduction_bottom_at": "Γ", "least_direct_gap_eV": 2.24, "band_gap_with_spin_orbit_eV": 2.21}, "structure": {"cell": {"a": 9.15, "b": 10.312, "c": 6.767, "beta": 100.84}, "sites": [["K", "2a", 0, 0, 0], ["Sc", "2b", 0, 0.5335, 0.5], ["P", "4c", 0.2027, 0.8848, 0.5871], ["Se", "2b", 0, 1.0207, 0.5], ["Se", "4c", 0.1483, 0.7166, 0.7555], ["Se", "4c", 0.1545, 0.5134, 0.2041], ["Se", "4c", 0.1997, 0.3532, 0.6785]], "relaxed_in": "r²SCAN+rVV10", "starting_structure": "a guess, made by putting other elements into another crystal's structure, and relaxing or resizing it with learned potentials"}, "ground_state": {"method": "r²SCAN+rVV10", "program": "dft", "energy_above_hull_meV_per_atom": 0, "band_gap_eV": 1.67, "magnetic_order": "none"}, "notes_on_the_results": {"notes": ["The gap with spin–orbit coupling is HSE06's, less the 0.03 eV that the coupling takes from the gap in r²SCAN on this structure.", "The remaining notes are on the crystal's structure and ground state.", "The crystal's relaxation moved far from the starting structure."]}, "run_times": {"this_property": ["HSE06 single point with band energies (11 atoms, 36 k-points, bands at 5 k-points): 50 s on 16 vCPUs (Intel Xeon).", "r²SCAN single point, 2 runs (11 atoms): 12 s (36 k-points) and 30 s (128 k-points) on 4 vCPUs (Intel Xeon).", "r²SCAN single point with band energies (11 atoms, 36 k-points, bands at 86 k-points): 23 s on 16 vCPUs (Intel Xeon).", "r²SCAN single point with band energies, 2 runs (11 atoms, 36 k-points): 16 s (bands at 6 k-points) and 19 s (bands at 10 k-points) on 4 vCPUs (Intel Xeon).", "r²SCAN+SOC single point with band energies (11 atoms, 36 k-points, with a search for the band edges over many further k-points): 65 s on 16 vCPUs (Intel Xeon).", "Together these used 42 vCPU-minutes.", "Of these, the runs added for a study of the band edges with spin–orbit coupling (methods run: r²SCAN, r²SCAN+SOC) used 29 vCPU-minutes.", "A calculation may also rest on runs that weren't added for it."]}}